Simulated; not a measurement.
{"formula": "FrP5", "space_group": "Pmc2_1", "property": "Bader charges", "method": {"name": "r²SCAN+rVV10, with Bader's analysis of the density", "program": "our DFT code", "known_error": "In our tests on over 100 crystals, our DFT code's and VASP's mean charges of an element differed by 0.01 e in the median, and by about 0.3 e at most, in perchlorates, where our DFT code's match a calculation with all the electrons."}, "notes": ["Sites are numbered by element in the order of the structure's list, and are given only where an element's atoms differ by 0.05 e or more.", "A Bader charge is not an oxidation state: in a salt it's usually smaller, and in an alloy it also counts how the atoms share the space.", "Our own script averages the atoms' charges, and gives any maximum of the density on a bond between two like atoms of a non-metal or metalloid to those atoms.", "The values leave out spin–orbit coupling.", "The remaining notes are on the crystal's structure and ground state.", "Rough estimates, from structures that learned potentials relaxed, put some other structures of this formula higher, and DFT didn't calculate them.", "Nearly all the compounds of Fr from which the hull is built are copies of like elements' compounds, so a missing competing phase is likelier than usual.", "The gap in r²SCAN+rVV10 is typically 20 to 30% too narrow, by our tests."], "structure": {"cell": {"a": 6.574, "b": 7.991, "c": 12.542}, "sites": [["Fr", "2a", 0, 0.0044, 0], ["Fr", "2b", 0.5, 0.1619, 0.3309], ["P", "2a", 0, 0.3641, 0.2739], ["P", "2a", 0, 0.3776, 0.8228], ["P", "2a", 0, 0.4108, 0.1057], ["P", "2b", 0.5, 0.2363, 0.9692], ["P", "2b", 0.5, 0.3841, 0.8221], ["P", "2b", 0.5, 0.412, 0.0984], ["P", "4c", 0.2459, 0.4053, 0.5742], ["P", "4c", 0.2492, 0.26, 0.7298]], "relaxed_in": "r²SCAN+rVV10", "starting_structure": "a guess, made by putting other elements into another crystal's structure, with its cell estimated from like compounds, by learned potentials and a fit to DFT's volumes"}, "values": {"mean_charges_e": {"Fr": 0.79, "P": -0.16}, "charges_of_unlike_sites_e": {"P1": -0.32, "P2": -0.05, "P3": -0.07, "P4": -0.36, "P5": -0.04, "P6": -0.08, "P7": -0.15, "P8": -0.19}, "mean_basin_volumes_Å3": {"Fr": 42.9, "P": 24.3}}, "ground_state": {"method": "r²SCAN+rVV10", "program": "our DFT code", "energy_above_hull_meV_per_atom": 1, "magnetic_order": "none"}, "run_times": {"this_property": ["Our DFT code, r²SCAN+rVV10 single point with Bader charges (24 atoms, 72 k-points): 30 s on 16 vCPUs (Intel Xeon)."]}}